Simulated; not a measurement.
{"formula": "GdYS3", "space_group": "Pnma", "property": "magnetic ground state among collinear orders", "method": {"name": "r²SCAN", "program": "dft", "known_error": "On compounds whose moments are Gd's in our tests, it told rightly whether a magnet has a net moment or is an antiferromagnet in 74 of 88, and gave a net moment to 14 of the 68 antiferromagnets. Its competing phases and elements may have used any of our builds. Put on one zero, their energies agreed within 0.13 meV per atom in nine of ten, but about one magnetic run in fifty ended in another state."}, "notes": ["The moments are spins alone, and a site's is that within a sphere whose radius is about 0.4 of its atom's shortest bond.", "The gap in r²SCAN is typically 20 to 30% too narrow, by our tests."], "caution": "Some of these results are doubtful; see the notes after them.", "values": {"magnetic_order": "antiferromagnetic", "kind_of_order_is_decided_in_this_method": true, "net_moment_μB_per_formula_unit": 0.0, "site_moments_μB": {"Gd": [6.97, -6.97]}, "list_of_orders": [{"order": "the ground state's order (spins opposed in half of the Gd–Gd pairs at 3.93 Å, all at 5.55 Å and all at 6.84 Å)", "energy_meV_per_magnetic_atom": -3.4}, {"order": "spins opposed in half of the Gd–Gd pairs at 3.93 Å, all at 5.55 Å and none at 6.84 Å", "energy_meV_per_magnetic_atom": -3.4}, {"order": "spins opposed in half of the Gd–Gd pairs at 3.93 Å, all at 5.55 Å and half at 6.84 Å", "energy_meV_per_magnetic_atom": -2.3}, {"order": "spins opposed in 3/4 of the Gd–Gd pairs at 3.93 Å, half at 5.55 Å and half at 6.84 Å", "energy_meV_per_magnetic_atom": -1.7}, {"order": "parallel spins", "energy_meV_per_magnetic_atom": 0}]}, "structure": {"cell": {"a": 7.345, "b": 3.92, "c": 15.244}, "sites": [["Gd", "4c", 0.1419, 0.25, 0.2038], ["Y", "4c", 0.2671, 0.25, 0.9572], ["S", "4c", 0.0113, 0.25, 0.3932], ["S", "4c", 0.1505, 0.25, 0.7822], ["S", "4c", 0.3756, 0.25, 0.5663]], "relaxed_in": "r²SCAN", "starting_structure": "a guess, made by putting other elements into another crystal's structure, and relaxing or resizing it with learned potentials"}, "ground_state": {"method": "r²SCAN", "program": "dft", "energy_above_hull_meV_per_atom": 5}, "notes_on_the_results": {"notes": ["By their coarse meshes of k-points, the list's energies can be several meV off.", "Only estimates put some other structures of this formula higher, so one may still be lower. They rest partly on a stored DFT result in the DFT code's r²SCAN+rVV10, shifted by a fit to the scale of the DFT code's r²SCAN, and partly on a structure that a learned potential relaxed, and DFT didn't.", "Spins are opposed in half of the Gd–Gd pairs at 3.93 Å and in all at 5.55 Å. The spins form alternating (001) layers, 1.4 to 6.2 Å apart. The pairs that S bridges at over 140° are Gd–S–Gd at 5.55 Å (157°), all opposed.", "This is the lowest state found from ten collinear starts. The list's distances and energies, per Gd, are from rougher runs with fewer k-points, on the structure relaxed from parallel spins. With the full k-points, and relaxed only where that promised a gain, this state lies 3.4 meV per Gd below parallel spins. Relaxing this order promised next to no gain, so its structure is the one to which the parallel start relaxed. The list leaves out further states, from −1.7 up."]}}